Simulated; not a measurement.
{"formula": "Hf5P2Te4", "space_group": "R-3m", "property": "Bader charges", "method": {"name": "r²SCAN+rVV10, with Bader's analysis of the density", "program": "our DFT code", "known_error": "In our tests on over 100 crystals, our DFT code's and VASP's mean charges of an element differed by 0.01 e in the median, and by about 0.3 e at most, in perchlorates, where our DFT code's match a calculation with all the electrons."}, "notes": ["Sites are numbered by element in the order of the structure's list, and are given only where an element's atoms differ by 0.05 e or more.", "A Bader charge is not an oxidation state: in a salt it's usually smaller, and in an alloy it also counts how the atoms share the space.", "Our own script averages the atoms' charges, and gives any maximum of the density on a bond between two like atoms of a non-metal or metalloid to those atoms.", "Electrons between the atoms, as in an electride, count as an atom's unless the density has a maximum there.", "The values leave out spin–orbit coupling."], "values": {"mean_charges_e": {"Hf": 1.62, "P": -1.95, "Te": -1.05}, "charges_of_unlike_sites_e": {"Hf1": 1.42, "Hf2": 1.61, "Hf3": 1.72, "Te1": -0.79, "Te2": -1.31}, "mean_basin_volumes_Å3": {"Hf": 14.5, "P": 22.9, "Te": 33.3}}, "structure": {"cell": {"a": 3.774, "c": 61.148}, "sites": [["Hf", "3a", 0, 0, 0], ["Hf", "6c", 0, 0, 0.0638], ["Hf", "6c", 0, 0, 0.4418], ["P", "6c", 0, 0, 0.2477], ["Te", "6c", 0, 0, 0.139], ["Te", "6c", 0, 0, 0.3642]], "relaxed_in": "r²SCAN+rVV10", "starting_structure": "a guess, made by putting other elements into another crystal's structure, and relaxing or resizing it with learned potentials"}, "ground_state": {"method": "r²SCAN+rVV10", "program": "our DFT code", "energy_above_hull_meV_per_atom": 45, "magnetic_order": "none"}, "run_times": {"this_property": ["Our DFT code, r²SCAN+rVV10 single point with Bader charges (11 atoms, 338 k-points): 20 s on 16 vCPUs (AMD EPYC)."]}}